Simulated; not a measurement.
{"title": "Electromigration through the bulk of Ni3Si: activation energies and diffusion coefficients", "crystal": {"formula": "Ni3Si", "structure": "L12", "space group": "Pm-3m (221)", "r²SCAN conventional cell's edges in Å, and its angles": [3.464, 3.464, 3.464, 90.0, 90.0, 90.0]}, "method": "Plane-wave PAW DFT in our DFT code, in a periodic cell of 128 sites, at the perfect crystal's lattice at 0 K, with no spin–orbit coupling or zero-point energy. The learned potential PET-MAD proposed the starting structures, and gives none of the values. Structures and vibrations are r²SCAN's, without spin, with 0.25 eV of Gaussian smearing and k-points about 0.26 Å⁻¹ apart. Energies are single points on an interpolated mesh that is three times as fine, extrapolated from 0.15 eV of smearing to none, each with a search for lower electronic and magnetic states at 0.32 Å⁻¹. PBEsol and RPBE take those structures, scaled to their own volumes of the crystal. The smooth cutoff's middle is 480 eV in r²SCAN and 360 eV in the others. Each energy is corrected to zero pressure, by r²SCAN's stress and bulk modulus. Saddles are from climbing-image elastic bands, and each carrier counts only the lowest routes that were found.", "lab_check": "This method missed its lab check. The main method differed from the measured values of 12 energies of vacancies' formation and migration by 12% on average; 5 elements' activation energies of self-diffusion by 3% on average; 5 elements' diffusion coefficients at high temperatures by a factor of 6.9 on average (all too low); 7 tracers' activation energies in compounds by 27% on average (5 too high); and 4 tracers' diffusion coefficients in compounds by a factor of 110 on average (all too low). Those are in Al, Co, Cu, Mo, MoSi2, Ni2Si, Ni3Al, NiAl, TiAl and W, and we found no firm value for Ru, Rh or Ir. Only the compounds' tracers were outside our limits. Compounds were taken as exactly stoichiometric, though a slight excess of one element can move their energies by more than these misses.", "our_tests": "In r²SCAN, in five or six crystals of high symmetry, cells of over twice the size moved 24 single defects' formation energies by 2% on average (0.13 eV at most), and 10 vacancies' barriers by 2% (0.08 eV). One of those cells' 9 searches for an interstitial missed its lowest form, by 0.2 eV. Denser k-points moved such energies by under 1% on average, and prefactors by up to threefold. A second search, on another potential, repeated 20 of 20 defects' barriers, and VASP's single points differed on 13 by under 1% on average (0.04 eV at most). A search can still miss a lower form or route. ", "about": "A current moves atoms by biasing their diffusion, and this gives that diffusion through the bulk, from the listed carriers alone. Their walks' count of parallel paths can be threefold off. A narrow line's surfaces and boundaries are usually faster. An activation energy is the slope of an Arrhenius plot at 300 °C, and includes the carrier's formation. An element's D is its drift speed under a unit force on its atoms, times kT. It counts only net transport. Cycles that swap like atoms add nothing to it, so a tracer can diffuse many times faster, with a lower activation energy. The faster element's drift first changes the composition, while a void needs whole formula units to leave, whose D is that with the composition kept. The divacancy has one vacancy of each element, and an antisite's vacancy is on the sites that the antisite has joined. Defects are dilute and in equilibrium, which a real film may be far from at 400 °C or less. All methods take their entropies from r²SCAN's classical harmonic vibrations, with any under 1.0 THz raised to that, and with an even thermal expansion to first order. Electrons' and spins' entropies are left out. A compound's formation energies are effective ones: the slope of the Arrhenius plot of a defect's number at 300 °C, at a fixed composition, which is about zero for the defect that holds an excess. An excess of either element is held in solution, though a real crystal may shed it as another phase. The temperatures stand for a working chip, an accelerated test and the hottest step in making its wiring, at zero pressure. The current's force isn't calculated here.", "carriers that rest as other defects, in r²SCAN": {"Si interstitial": "Si on Ni's site and Ni interstitial"}, "by composition": {"stoichiometric": {"in any direction": {"each carrier's activation energy at its limiting saddle, eV": {"Ni vacancy": {"r²SCAN": 2.58, "PBEsol": 2.74, "RPBE": 2.3}, "Si vacancy": {"r²SCAN": 4.33, "PBEsol": 4.65, "RPBE": 3.92}, "Ni antisite with a vacancy": {"r²SCAN": 5.0, "PBEsol": 5.37, "RPBE": 4.58}, "Si antisite with a vacancy": {"r²SCAN": 3.45, "PBEsol": 3.66, "RPBE": 3.19}, "divacancy": {"r²SCAN": 4.33, "PBEsol": 4.69, "RPBE": 3.94}, "Ni interstitial": {"r²SCAN": 3.82, "PBEsol": 3.81, "RPBE": 3.24}, "Si interstitial": {"r²SCAN": 4.49, "PBEsol": 4.61, "RPBE": 3.85}}, "Ni": {"set mainly, in r²SCAN at 300 °C, by the": "Ni vacancy", "activation energy, eV": {"r²SCAN": 2.58, "PBEsol": 2.74, "RPBE": 2.3, "spread": "0.44 eV, or 17% of their mean size"}, "r²SCAN prefactor, cm²/s": 0.3, "r²SCAN activation volume, in atoms' volumes": 0.9, "log10 of D, in cm²/s": {"100 °C": {"r²SCAN": -35.4, "PBEsol": -37.6, "RPBE": -31.6, "spread": 6.0}, "300 °C": {"r²SCAN": -23.2, "PBEsol": -24.7, "RPBE": -20.8, "spread": 3.9}, "400 °C": {"r²SCAN": -19.9, "PBEsol": -21.1, "RPBE": -17.8, "spread": 3.3}}}, "Si": {"set mainly, in r²SCAN at 300 °C, by the": "Si antisite with a vacancy", "activation energy, eV": {"r²SCAN": 3.45, "PBEsol": 3.66, "RPBE": 3.19, "spread": "0.47 eV, or 14% of their mean size"}, "r²SCAN prefactor, cm²/s": 2.0, "r²SCAN activation volume, in atoms' volumes": 1.01, "log10 of D, in cm²/s": {"100 °C": {"r²SCAN": -46.4, "PBEsol": -49.5, "RPBE": -42.7, "spread": 6.8}, "300 °C": {"r²SCAN": -30.1, "PBEsol": -32.3, "RPBE": -27.7, "spread": 4.6}, "400 °C": {"r²SCAN": -25.6, "PBEsol": -27.5, "RPBE": -23.5, "spread": 4.0}}}, "whole formula units": {"set mainly, in r²SCAN at 300 °C, by the": "Si antisite with a vacancy", "activation energy, eV": {"r²SCAN": 3.45, "PBEsol": 3.66, "RPBE": 3.19, "spread": "0.47 eV, or 14% of their mean size"}, "r²SCAN prefactor, cm²/s": 6.0, "r²SCAN activation volume, in atoms' volumes": 1.01, "log10 of D, in cm²/s": {"100 °C": {"r²SCAN": -45.8, "PBEsol": -48.9, "RPBE": -42.1, "spread": 6.8}, "300 °C": {"r²SCAN": -29.5, "PBEsol": -31.7, "RPBE": -27.1, "spread": 4.6}, "400 °C": {"r²SCAN": -25.0, "PBEsol": -26.9, "RPBE": -22.9, "spread": 4.0}}}}}, "0.2 at.% more Ni": {"in any direction": {"each carrier's activation energy at its limiting saddle, eV": {"Ni vacancy": {"r²SCAN": 2.83, "PBEsol": 3.04, "RPBE": 2.56}, "Si vacancy": {"r²SCAN": 3.58, "PBEsol": 3.76, "RPBE": 3.14}, "Ni antisite with a vacancy": {"r²SCAN": 3.26, "PBEsol": 3.3, "RPBE": 2.77}, "Si antisite with a vacancy": {"r²SCAN": 4.7, "PBEsol": 5.14, "RPBE": 4.48}, "divacancy": {"r²SCAN": 3.84, "PBEsol": 4.1, "RPBE": 3.43}, "Ni interstitial": {"r²SCAN": 3.57, "PBEsol": 3.51, "RPBE": 2.98}, "Si interstitial": {"r²SCAN": 5.24, "PBEsol": 5.5, "RPBE": 4.63}}, "Ni": {"set mainly, in r²SCAN at 300 °C, by the": "Ni vacancy", "activation energy, eV": {"r²SCAN": 2.83, "PBEsol": 3.04, "RPBE": 2.56, "spread": "0.48 eV, or 17% of their mean size"}, "r²SCAN prefactor, cm²/s": 2.0, "r²SCAN activation volume, in atoms' volumes": 0.93, "log10 of D, in cm²/s": {"100 °C": {"r²SCAN": -38.0, "PBEsol": -40.8, "RPBE": -34.3, "spread": 6.5}, "300 °C": {"r²SCAN": -24.7, "PBEsol": -26.5, "RPBE": -22.3, "spread": 4.2}, "400 °C": {"r²SCAN": -21.0, "PBEsol": -22.5, "RPBE": -18.9, "spread": 3.6}}}, "Si": {"set mainly, in r²SCAN at 300 °C, by the": "Ni antisite with a vacancy", "activation energy, eV": {"r²SCAN": 3.27, "PBEsol": 3.3, "RPBE": 2.8, "spread": "0.50 eV, or 16% of their mean size"}, "r²SCAN prefactor, cm²/s": 0.004, "r²SCAN activation volume, in atoms' volumes": 0.9, "log10 of D, in cm²/s": {"100 °C": {"r²SCAN": -46.6, "PBEsol": -47.3, "RPBE": -40.5, "spread": 6.8}, "300 °C": {"r²SCAN": -31.2, "PBEsol": -31.8, "RPBE": -27.3, "spread": 4.5}, "400 °C": {"r²SCAN": -26.9, "PBEsol": -27.4, "RPBE": -23.6, "spread": 3.8}}}, "whole formula units": {"set mainly, in r²SCAN at 300 °C, by the": "Ni antisite with a vacancy", "activation energy, eV": {"r²SCAN": 3.27, "PBEsol": 3.3, "RPBE": 2.8, "spread": "0.50 eV, or 16% of their mean size"}, "r²SCAN prefactor, cm²/s": 0.02, "r²SCAN activation volume, in atoms' volumes": 0.9, "log10 of D, in cm²/s": {"100 °C": {"r²SCAN": -46.0, "PBEsol": -46.7, "RPBE": -39.8, "spread": 6.9}, "300 °C": {"r²SCAN": -30.6, "PBEsol": -31.2, "RPBE": -26.7, "spread": 4.5}, "400 °C": {"r²SCAN": -26.3, "PBEsol": -26.8, "RPBE": -23.0, "spread": 3.8}}}}}, "0.2 at.% more Si": {"in any direction": {"each carrier's activation energy at its limiting saddle, eV": {"Ni vacancy": {"r²SCAN": 2.33, "PBEsol": 2.45, "RPBE": 2.04}, "Si vacancy": {"r²SCAN": 5.07, "PBEsol": 5.54, "RPBE": 4.69}, "Ni antisite with a vacancy": {"r²SCAN": 6.74, "PBEsol": 7.44, "RPBE": 6.39}, "Si antisite with a vacancy": {"r²SCAN": 2.21, "PBEsol": 2.18, "RPBE": 1.9}, "divacancy": {"r²SCAN": 4.83, "PBEsol": 5.28, "RPBE": 4.46}, "Ni interstitial": {"r²SCAN": 4.07, "PBEsol": 4.1, "RPBE": 3.5}, "Si interstitial": {"r²SCAN": 3.74, "PBEsol": 3.72, "RPBE": 3.08}}, "Ni": {"set mainly, in r²SCAN at 300 °C, by the": "Ni vacancy", "activation energy, eV": {"r²SCAN": 2.32, "PBEsol": 2.34, "RPBE": 2.02, "spread": "0.32 eV, or 14% of their mean size"}, "r²SCAN prefactor, cm²/s": 0.04, "r²SCAN activation volume, in atoms' volumes": 0.86, "log10 of D, in cm²/s": {"100 °C": {"r²SCAN": -32.7, "PBEsol": -33.3, "RPBE": -28.7, "spread": 4.6}, "300 °C": {"r²SCAN": -21.8, "PBEsol": -22.7, "RPBE": -19.2, "spread": 3.5}, "400 °C": {"r²SCAN": -18.8, "PBEsol": -19.6, "RPBE": -16.6, "spread": 3.0}}}, "Si": {"set mainly, in r²SCAN at 300 °C, by the": "Si antisite with a vacancy", "activation energy, eV": {"r²SCAN": 2.21, "PBEsol": 2.18, "RPBE": 1.89, "spread": "0.31 eV, or 15% of their mean size"}, "r²SCAN prefactor, cm²/s": 0.0002, "r²SCAN activation volume, in atoms' volumes": 0.83, "log10 of D, in cm²/s": {"100 °C": {"r²SCAN": -33.5, "PBEsol": -33.4, "RPBE": -29.2, "spread": 4.3}, "300 °C": {"r²SCAN": -23.1, "PBEsol": -23.2, "RPBE": -20.3, "spread": 2.9}, "400 °C": {"r²SCAN": -20.2, "PBEsol": -20.3, "RPBE": -17.8, "spread": 2.5}}}, "whole formula units": {"set mainly, in r²SCAN at 300 °C, by the": "Si antisite with a vacancy", "activation energy, eV": {"r²SCAN": 2.24, "PBEsol": 2.4, "RPBE": 1.96, "spread": "0.43 eV, or 20% of their mean size"}, "r²SCAN prefactor, cm²/s": 0.001, "r²SCAN activation volume, in atoms' volumes": 0.84, "log10 of D, in cm²/s": {"100 °C": {"r²SCAN": -33.4, "PBEsol": -34.7, "RPBE": -29.3, "spread": 5.4}, "300 °C": {"r²SCAN": -22.7, "PBEsol": -23.3, "RPBE": -19.9, "spread": 3.4}, "400 °C": {"r²SCAN": -19.8, "PBEsol": -20.2, "RPBE": -17.4, "spread": 2.8}}}}}}, "for reference, copper, calculated alike": {"set mainly, in r²SCAN at 300 °C, by the": "Cu vacancy", "activation energy, eV": {"r²SCAN": 1.96, "PBEsol": 2.07, "RPBE": 1.68, "spread": "0.39 eV, or 20% of their mean size"}, "r²SCAN prefactor, cm²/s": 0.05, "r²SCAN activation volume, in atoms' volumes": 0.83, "log10 of D, in cm²/s": {"100 °C": {"r²SCAN": -27.8, "PBEsol": -29.3, "RPBE": -24.1, "spread": 5.2}, "300 °C": {"r²SCAN": -18.6, "PBEsol": -19.5, "RPBE": -16.1, "spread": 3.4}, "400 °C": {"r²SCAN": -16.0, "PBEsol": -16.8, "RPBE": -13.9, "spread": 2.9}}}, "doubts": ["Some of these results are doubtful; see the notes after them."], "notes_on_the_results": {"doubts": ["For the Si vacancy: The search found other magnetic states, lower by up to 0.40 eV in r²SCAN and 0.10 eV in RPBE. Their energies are used, but their structures weren't relaxed again. r²SCAN tends to overstate metals' magnetism.", "For the Ni antisite with a vacancy: The search found other magnetic states, lower by up to 0.84 eV in r²SCAN, 0.13 eV in PBEsol and 0.23 eV in RPBE. Their energies are used, but their structures weren't relaxed again. r²SCAN tends to overstate metals' magnetism.", "For the divacancy: The search found other magnetic states, lower by up to 0.35 eV in r²SCAN. Their energies are used, but their structures weren't relaxed again. r²SCAN tends to overstate metals' magnetism.", "Among the single defects, which set the chemical potentials: The search found other magnetic states, lower by up to 0.41 eV in r²SCAN and 0.11 eV in RPBE. Their energies are used, but their structures weren't relaxed again. r²SCAN tends to overstate metals' magnetism."]}}